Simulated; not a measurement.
{"property": "nucleation of a metal on a surface: a small cluster, flat against heaped", "metal": "Co", "atoms": 5, "substrate": "bare β-Si₃N₄(0001)", "series": ["Co clusters on bare β-Si₃N₄(0001), by the number of atoms", "Clusters of 5 atoms on bare β-Si₃N₄(0001), by the metal", "Clusters of 5 Co atoms, by the substrate"], "slab": "The slab was cut from the bulk crystal, with five atomic planes. Its lowest layers are held at the bulk's places, and their cut bonds are capped with H. Its top was annealed with the learned potential PET-MAD-S 1.6, and r²SCAN+rVV10 then chose among several forms. Its cell has 123 atoms. This is the cleaved face, whose threefold Si and twofold N atoms have states in the gap. The crystal's own narrow channels run straight through the slab, to its held back. So a structure in which the slab's atoms have moved far can count some of that gain as binding.", "method": "Plane-wave PAW DFT, with a dipole correction, a 2×2 k-mesh and 0.03 eV of Gaussian smearing, from which the energies are extrapolated to none. r²SCAN+rVV10 (cutoff 510 eV) chose the structures. PBEsol (510 eV) and rev-vdW-DF2 (510 eV) relaxed those again wherever they give a value, with no wider search. All are on r²SCAN+rVV10's lattice. In the DFT code each final energy had a search for lower electronic states with collinear spins, which doesn't try every magnetic order. There is no spin–orbit, zero-point or thermal term, and no vibrations were calculated. The free atom is in each method's lowest state, which needn't be the real atom's.", "search": "The learned potentials PET-MAD-S v1.6.0 and PET-OMat-S v1.0.0 (with D3) and a third one relaxed 490 random, grown and altered starts, and any that split or came within 4.3 Å of its periodic image was dropped. r²SCAN+rVV10 at 450 eV on a 1×1 k-mesh shifted off Γ began to relax 24 of their low structures, and went on with 8, of which 4 had the full settings. A potential also chose some of the relaxations' steps, but every structure here ends on DFT's own forces (at most 0.06 eV/Å, or 0.08 in the other relaxed methods).", "definitions": "A cluster is heaped if an atom sits on top of others, or stands over 1.2 Å above one and clearly further from the slab, so an upright one counts. Any other is called flat, and can be tilted, puckered or even three-dimensional. Either may be a saddle. One under which a bond of the slab has parted counts apart, as reacted. Reactions, alloying and defects weren't searched for. But for their difference, the energies are of the lower of flat and heaped, and a positive binding is a gain.", "known_errors": "This method missed our own marks against measurements. In r²SCAN+rVV10, dimers' binding on metals had a median error of 47% (0.09 eV; always guessing the measured median gives 34%), too strong in 6 of 14, with the right sign in 10 of 11 changes over 0.1 eV. Lone atoms' binding, nearly all on metals, had a median error of 26% (0.53 eV; always guessing the measured median gives 15%), too strong in 21 of 26, with the right sign in 48 of 62 changes over 0.1 eV. Whether the flat cluster of six is the lower gave the observed wetting in 50 of 59 pairs, and wrongly said 'wets' in 9 and 'does not wet' in 0, while guessing that metals alone are wetted gets 50. No nitride, silica or passivated face was among these. A search of twice the effort from another seed, on 25 random pairs of this sort, ended over 0.1 eV lower for 8 of 129 structures and as much higher for 1 (by at most 1.2 eV, or 11% of that one's binding against free atoms). It found 6 forms that the first hadn't, and missed 3. With a denser mesh (and a metal one layer thicker) or a wider sheet, the binding per atom of 12 clusters of four against free atoms moved by at most 0.09 eV (2%). Heaped less flat moved by at most 0.11 eV (10% of its mean size), but for one case whose new search missed the lowest heap, by 2.0 eV.", "doubts": ["Some of these results are doubtful; see the notes after them."], "note": "Its heaped form reaches 1.3 Å deeper than the flat one, into the surface or a hollow of it, and so isn't a mound on top.", "energies_eV": {"heaped less flat, for the whole cluster (positive if flat is lower)": {"r²SCAN+rVV10": 0.33, "PBEsol": 0.18, "rev-vdW-DF2": 0.29}, "binding per atom, against lone adatoms": {"r²SCAN+rVV10": -0.14, "PBEsol": -0.08, "rev-vdW-DF2": -0.03}, "binding of the last atom, against a lone adatom": {"r²SCAN+rVV10": -0.61, "PBEsol": -0.66, "rev-vdW-DF2": -0.49}, "energy per atom over the bulk metal": {"r²SCAN+rVV10": 0.45, "PBEsol": 0.78, "rev-vdW-DF2": 0.68}, "binding per atom, against free atoms": {"r²SCAN+rVV10": 4.45, "PBEsol": 5.04, "rev-vdW-DF2": 4.49}, "binding against two clusters, of 3 and 2 atoms": {"r²SCAN+rVV10": -0.19, "PBEsol": -0.68, "rev-vdW-DF2": -0.6}}, "agreement_on_the_sign": {"heaped less flat, for the whole cluster (positive if flat is lower)": "all 3 methods agree", "binding per atom, against lone adatoms": "too close to tell, as a value is within 0.04 eV of zero"}, "structures_in_r²SCAN+rVV10": {"surface_cell_ang": [[13.16, 0.0], [-6.58, 11.4]], "flat": {"shape": "planar", "raised_atoms": 0, "distances_between_neighbours_ang": [2.34, 2.35, 2.38, 2.46, 3.23], "each_atom's_nearest_in_the_slab_ang": ["N 2.02, Si 2.32", "N 1.90", "N 2.04, N 2.15, N 2.27", "N 1.97, N 2.05", "N 1.94"], "heights_over_the_clean_slab's_highest_atom_but_H_ang": [1.1, 1.07, 0.44, 0.36, 0.97], "largest_move_of_a_slab_atom_but_H_ang": 0.47, "bader_charge_e": 2.26, "atoms'_Hirshfeld_moments_muB": [2.1, 2.3, 2.2, -2.0, 1.8], "moment_of_the_cell_muB": 7.0, "highest_filled_and_lowest_empty_level_on_the_mesh_from_the_vacuum_eV": [-4.5, -3.69], "binding_within_the_cluster_lifted_off_and_frozen_eV": 6.96, "binding_of_that_frozen_cluster_to_the_slab_eV": 15.28, "distance_to_its_periodic_image_ang": 7.9, "atoms_from_its_middle_ang": ["Co 0.79 0.97 0.31", "Co -1.32 2.07 0.28", "Co -1.97 -2.55 -0.35", "Co 3.69 -0.23 -0.43", "Co -1.19 -0.27 0.18"], "nearest_slab_atoms_ang": ["N -0.84 3.34 -1.06", "N -2.64 -0.63 -1.06", "N 1.82 -0.15 -1.01", "N -0.89 -4.15 -1.00", "N 5.64 -0.53 -1.00", "Si 0.49 -1.33 -0.89", "N -2.81 -2.91 -2.42", "N 3.83 0.89 -2.40", "Si 0.81 2.95 -0.90", "Si -3.10 1.04 -0.88", "Si 4.83 -0.54 -2.55", "Si -2.09 -1.31 -2.52", "Si 3.28 -2.68 -1.14", "N 3.74 -1.86 -2.60", "Si -1.80 -4.33 -2.45", "Si 2.09 0.73 -2.48", "N -0.35 -1.42 -2.49", "Si -1.82 3.34 -2.44", "N -2.81 1.88 -2.44", "N 1.37 2.29 -2.48", "Si 0.75 -4.21 -1.24", "Si -4.57 -3.10 -2.40", "N 1.55 -2.80 -0.78", "N -4.99 -3.93 -1.01"]}, "heaped": {"shape": "three-dimensional", "raised_atoms": 3, "distances_between_neighbours_ang": [2.37, 2.39, 2.42, 2.46, 2.5, 2.55, 3.22], "each_atom's_nearest_in_the_slab_ang": ["N 1.98", "N 2.26, N 2.30, N 2.34, N 2.45, N 2.50, Si 2.58", "N 1.93", "N 1.95, N 2.02", "N 1.93"], "heights_over_the_clean_slab's_highest_atom_but_H_ang": [1.05, -0.96, 1.11, 0.37, 1.14], "largest_move_of_a_slab_atom_but_H_ang": 0.54, "bader_charge_e": 2.34, "atoms'_Hirshfeld_moments_muB": [1.9, 2.1, 2.3, -2.0, 2.2], "moment_of_the_cell_muB": 7.0, "highest_filled_and_lowest_empty_level_on_the_mesh_from_the_vacuum_eV": [-4.66, -3.76], "binding_within_the_cluster_lifted_off_and_frozen_eV": 7.71, "binding_of_that_frozen_cluster_to_the_slab_eV": 14.2, "distance_to_its_periodic_image_ang": 8.3, "atoms_from_its_middle_ang": ["Co 0.57 0.24 0.51", "Co -1.01 0.32 -1.50", "Co -1.44 -1.01 0.57", "Co 3.50 -0.92 -0.17", "Co -1.62 1.37 0.59"], "nearest_slab_atoms_ang": ["N -2.73 -1.06 -0.86", "N -1.07 2.49 -0.87", "N 1.64 -0.85 -0.76", "N 5.41 -1.21 -0.76", "N 3.61 0.22 -2.18", "Si 0.60 2.26 -0.60", "Si -3.41 0.50 -0.60", "Si 0.31 -2.04 -0.60", "N -3.02 1.26 -2.25", "Si 4.60 -1.21 -2.31", "N -0.58 -1.99 -2.20", "N 1.06 1.54 -2.24", "Si 3.07 -3.35 -0.89", "N 3.50 -2.52 -2.37", "Si -2.06 2.73 -2.24", "Si -2.36 -2.00 -2.22", "Si 1.89 0.02 -2.24", "N -1.08 2.63 -3.70", "N -2.81 -1.16 -3.70", "Si -3.49 0.44 -3.69", "N 1.34 -3.50 -0.55"]}}, "lone_adatom": {"binding_against_the_free_atom_eV": {"r²SCAN+rVV10": 4.59, "PBEsol": 5.12, "rev-vdW-DF2": 4.53}, "in_r²SCAN+rVV10": {"each_atom's_nearest_in_the_slab_ang": ["N 1.93, N 2.05"], "heights_over_the_clean_slab's_highest_atom_but_H_ang": [0.16], "largest_move_of_a_slab_atom_but_H_ang": 0.37, "bader_charge_e": 0.79, "atoms'_Hirshfeld_moments_muB": [2.0], "moment_of_the_cell_muB": 1.0, "highest_filled_and_lowest_empty_level_on_the_mesh_from_the_vacuum_eV": [-5.47, -3.9]}}, "free_atom's_unpaired_electrons": {"r²SCAN+rVV10": 3.0, "PBEsol": 3.0, "rev-vdW-DF2": 3.0, "HSE06+D3(BJ)": 3.0}, "bulk_metal_cohesive_energy_eV": {"r²SCAN+rVV10": 4.89, "PBEsol": 5.82, "rev-vdW-DF2": 5.17}, "fcc_Co_over_the_hcp_that_is_the_reference_eV": {"r²SCAN+rVV10": -0.04, "PBEsol": 0.02, "rev-vdW-DF2": 0.02}, "clean_slab_in_r²SCAN+rVV10": {"band_edges_from_the_vacuum_on_a_3x3_mesh_through_Gamma_eV": [-6.19, -3.34]}, "other_runs": "Those of the lone adatom, the clean slab and the other references are in this pair's record of two atoms, and each smaller cluster's in its own.", "notes_on_the_results": {"doubts": ["An atom of the heaped cluster of 4 lies 1.0 Å below the slab's highest atom but H, and so in the surface or a hollow of it.", "An atom of the heaped cluster lies 1.0 Å below the slab's highest atom but H, and so in the surface or a hollow of it.", "The program questioned the state or energy of the flat cluster of 4 in HSE06+D3(BJ) (dispersion_reference_change) and the heaped cluster of 4 in HSE06+D3(BJ) (dispersion_reference_change)."]}, "run_times": ["relaxations with a learned potential, and not DFT, 5 runs (128 atoms): 1 to 27 s each on one shared H100.", "search for a cluster's structures on the learned potential PET-MAD-S v1.6.0 (128 atoms): 979 s on 8 vCPUs (AMD EPYC).", "search for a cluster's structures on the learned potential PET-OMat-S v1.0.0 (128 atoms): 444 s on 8 vCPUs (Intel Xeon).", "r²SCAN+rVV10 points of a first look at a cluster, in the DFT code, 12 runs (128 atoms): 137 to 270 s each on 8 vCPUs (AMD EPYC, Intel Xeon).", "r²SCAN+rVV10 points of a first look at a cluster (first steps chosen on PET-MAD-S v1.6.0, corrected to them), in the DFT code, 8 runs (128 atoms): 125 to 283 s each on 8 vCPUs (AMD EPYC, Intel Xeon).", "r²SCAN+rVV10 points of a first look at a cluster (first steps chosen on PET-OMat-S v1.0.0, corrected to them), in the DFT code, 4 runs (128 atoms): 122 to 337 s each on 8 vCPUs (AMD EPYC, Intel Xeon).", "r²SCAN+rVV10 points that relax a cluster (first steps chosen on PET-MAD-S v1.6.0, corrected to them), in the DFT code, 4 runs (128 atoms): 335 to 6,141 s each on 8 vCPUs (AMD EPYC, Intel Xeon).", "r²SCAN+rVV10 points that relax a cluster, in the DFT code, 2 runs (128 atoms): 221 to 277 s each on 8 vCPUs (AMD EPYC).", "r²SCAN+rVV10 points that relax a cluster (first steps chosen on PET-OMat-S v1.0.0, corrected to them), in the DFT code, 2 runs (128 atoms): 484 to 1,087 s each on 8 vCPUs (AMD EPYC, Intel Xeon).", "r²SCAN+rVV10 points that relax a cluster, with the search for lower states, in the DFT code, 2 runs (128 atoms): 3,291 to 4,061 s each on 16 vCPUs (Intel Xeon).", "r²SCAN+rVV10 points that relax a cluster, with the search for lower states (first steps chosen on PET-OMat-S v1.0.0, corrected to them), in the DFT code (128 atoms): 3,218 s on 16 vCPUs (Intel Xeon).", "r²SCAN+rVV10 points that relax a cluster, with the search for lower states (first steps chosen on PET-MAD-S v1.6.0, corrected to them), in the DFT code (128 atoms): 980 s on 16 vCPUs (AMD EPYC).", "PBEsol points that relax a cluster, with the search for lower states, in the DFT code, 2 runs (128 atoms): 637 to 813 s each on 16 vCPUs (AMD EPYC, AMD EPYC 9755).", "rev-vdW-DF2 points that relax a cluster, with the search for lower states, in the DFT code, 2 runs (128 atoms): 663 to 1,567 s each on 16 vCPUs (Intel Xeon, Intel Xeon 6975P-C).", "r²SCAN+rVV10 single points of a cluster lifted off its slab, with the search for lower states, in the DFT code, 2 runs (5 atoms): 1,107 to 3,035 s each on 8 vCPUs (AMD EPYC, AMD EPYC 9755)."]}